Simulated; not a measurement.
{"material": "Pm-3n V₃Sb(100) on Cmce KO(110)", "family": "metals on semiconductors and insulators", "design": {"substrate": "KO", "film": "V3Sb", "fit": 1}, "method": "One abrupt interface between two stoichiometric slabs in vacuum, at 0 K, with the film strained to the substrate. Indices are on the axes of each space group's standard setting. Each crystal was relaxed beforehand in r²SCAN+rVV10 in VASP. The learned potential PET-MAD ranked its faces and endings, and with D3 chose the arrangement, and but for magnetic metals and some other magnets set the film's thinning and inner displacements and each slab's far face, which DFT holds as they are. r²SCAN+rVV10 in our DFT code (PAW, 480 eV, dipole correction) relaxed up to 6 Å on each side of the interface, and the same atoms of each slab alone, for up to three pairs of endings. The values are those of the pair with the highest work of separation less the cost of its two cuts, which is the potential's less what the bare slabs gain in DFT. Band edges are those of the unstrained bulk crystals in HSE06, plus any spin–orbit shift from r²SCAN in VASP, lined up by the atoms' potentials in each slab's middle, and followed to the interface along any field there.", "check_against_measurements": {"summary": "The barriers were compared with published measurements on 249 pairs, whatever face was measured and with a pair's two barriers related by its measured gap, and were 0.45 eV off for electrons and 0.53 for holes (root mean square), with the largest misses on wide gaps. Their differences between two substrates under one metal beat predicting none, though for electrons only narrowly without the gaps of over 5 eV, but those between two metals on one substrate didn't: they were 0.44 eV off against 0.38, though 70% of those measured at 0.2 eV or more had the right sign. The works were compared with those of 62 pairs, mostly from liquid drops on ceramics or glass and then raised by 28% (the median by which the solid metals' calculated surface energies exceed their liquids' measured surface tensions), and were 0.76 J/m² too high on average, most of all on nitrides, SiC and diamond, and their differences were worse than predicting none (1.04 against 0.54 J/m²). The dipole is unchecked. Where two metals' barriers were calculated to differ by 0.65 eV or more, the measured difference was typically a third of that, so a ranking of metals is the calculation's, and may not hold in real contacts. The 25 electron barriers that were calculated at 0.6 eV or less, with 1.5 eV or more for holes, were 0.5 eV too low on average. About a fifth of the library was added after this comparison: most of its magnets, ordered alloys and semimetals, every crystal of over 24 atoms, and those with Pr, Nd or a noble gas. Eleven electron barriers with those metals, seven of them Cr's, were then 0.77 eV off, or 0.43 without Cr on BN, which was 2.2 eV too low. Three more were stopped unfinished.", "properties": {"electron barrier": {"bar": "missed, with an error in a change of substrate of 0.63 eV, against a bar of 0.40 and 1.31 for predicting no change", "least_change_taken_as_resolved": "0.65 eV"}, "hole barrier": {"bar": "missed, with an error in a change of substrate of 0.80 eV, against a bar of 0.40 and 1.71 for predicting no change", "least_change_taken_as_resolved": "0.8 eV"}}, "failed": {"a barrier's change between two metals on one substrate": "an error of 0.44 eV, against a bar of 0.40 and 0.38 for predicting no change", "work of separation": "an error in a change of 1.04 J/m², against a bar of 0.45 and 0.54 for predicting no change"}}, "known_limit": "Against measurements of liquid metals on crystals with a gap, this method's works of separation did worse than predicting no change. They are those of ideal, clean faces, and can be many times the measured ones, above all on diamond, SiC and nitrides.", "warnings": ["Nothing tests how far the two crystals would react in time, or whether this interface could be grown. Other faces, endings or oxygen contents can give very different values."], "caution": "Some of these results are doubtful; see the notes after them.", "substrate": {"formula": "KO", "space_group": "Cmce", "lattice_lengths_A": [6.664, 6.911, 6.423], "face": "(110)", "cells_in_the_ending": 1, "outer_planes_before_relaxing": "KO, KO at 0.9 Å, KO at 2.4 Å", "on_the_relaxed_bare_face": "each element's outermost atom lies at a depth of 0.0 Å for K and 0.2 Å for O", "hse06_gap_eV": 4.24, "r2scan_rvv10_gap_without_spin_orbit_coupling_eV": 2.93, "spin_orbit_coupling_included": false, "bare_ionisation_energy_eV": 3.61, "bare_electron_affinity_eV": -0.63}, "film": {"formula": "V3Sb", "space_group": "Pm-3n", "lattice_lengths_A": [4.899, 4.899, 4.899], "face": "(100)", "cells_in_the_ending": 1, "outer_planes_before_relaxing": "V, V₂Sb at 1.2 Å, V at 2.4 Å", "on_the_relaxed_bare_face": "each element's outermost atom lies at a depth of 0.0 Å for V and 1.0 Å for Sb", "note": "The lattice lengths are the unstrained crystal's, and the bare levels the strained film's.", "bare_work_function_eV": 3.61}, "fit": "4 cells of V₃Sb(100) on 3 of KO(110), with [010] along [1-10], in 92.5 Å² and 176 atoms; the film is strained by −1.7% and −2.0% in the plane and +1.0% along its normal", "values": {"electron_barrier_eV": 0.97, "hole_barrier_eV": 3.26, "work_of_separation_J_per_m2": 4.07, "shortest_distance_across_A": 1.73, "interface_dipole_eV": 3.27}, "standard_errors": {}, "definitions": {"electron_barrier_eV": "The substrate's conduction edge less the Fermi level.", "hole_barrier_eV": "The Fermi level less the substrate's valence edge.", "work_of_separation_J_per_m2": "The energy to part the interface into two relaxed slabs, with the film still strained.", "shortest_distance_across_A": "The shortest distance between an atom of the substrate and one of the film.", "interface_dipole_eV": "How far joining raises the film's levels against the substrate's, from where a common vacuum level puts them."}, "search": ["the learned potential PET-MAD, with D3's dispersion, relaxed 32 placings of 2 pairs of endings, and has a work of separation of 4.30 J/m² for this one", "KO ends, before relaxing and in one cell of its face, in KO, KO at 0.9 Å, KO at 2.4 Å", "V₃Sb ends, before relaxing and in one cell of its face, in V, V₂Sb at 1.2 Å, V at 2.4 Å"], "other_endings": ["in the same DFT with V₃Sb ending in V₂Sb, V at 1.2 Å, V₂Sb at 2.4 Å, which ranks 0.56 J/m² behind: electron barrier 2.27 eV, hole barrier 1.97 eV, dipole +2.57 eV and work of separation 3.49 J/m², with a bare work function of 4.21 eV for V₃Sb and V–O nearest across (its joined cell's furthest atom, of O, moved 3.22 Å; less sure, for a rearranged joined cell and the start of a reaction or of mixing)"], "bonding": "shortest distance across 1.73 Å (V–O, the film's atom first); contacts within 1.17 times their covalent radii and 0.7 Å of both atoms' shortest: V–O 11.9 per nm² at 1.73–1.98 Å, Sb–K 6.5 per nm² at 3.28–3.83 Å, V–K 2.2 per nm² at 3.50–3.95 Å", "structure": {"cell_A": [[4.8, 0.0, 0.0], [0.0, 19.27, 0.0], [0.0, 0.0, 44.8]], "symbols": "K O O K K O O K K O O K K O O K K O O K K O O K K O O K K O O K K O O K K O O K K O O K K O O K K O O K K O O K K O O K K O O K K O O K K O O K K O O K K O O K K O O K K O O K K O O K K O O K V V Sb V V V Sb V V V Sb V V V Sb V V V Sb V V V Sb V V V Sb V V V Sb V V V Sb V V V Sb V V V Sb V V V Sb V V V Sb V V V Sb V V V Sb V V V Sb V V V Sb V V V Sb V V V Sb V V V Sb V", "substrate_atoms": 96, "positions_from_the_learned_potential_A": [[3.7, 5.01, 7.1], [1.31, 5.95, 7.26], [2.22, 0.43, 8.05], [4.71, 1.61, 7.95], [1.43, 4.82, 9.57], [3.85, 3.65, 9.45], [4.71, 2.76, 10.33], [2.34, 1.62, 10.39], [3.91, 4.82, 11.91], [1.52, 5.98, 11.92], [2.4, 0.44, 12.77], [0.01, 1.61, 12.78], [1.6, 4.82, 14.3], [4.01, 3.66, 14.31], [0.09, 2.77, 15.17], [2.5, 1.61, 15.18], [4.09, 4.82, 16.7], [1.7, 5.98, 16.71], [2.58, 0.44, 17.56], [0.19, 1.61, 17.57], [1.77, 4.82, 19.1], [4.18, 3.66, 19.11], [0.21, 2.82, 20.06], [2.66, 1.62, 19.88], [4.31, 5.12, 21.27], [1.87, 6.08, 21.5], [2.75, 0.38, 22.23], [0.34, 1.36, 22.14], [2.3, 5.13, 23.94], [4.74, 6.0, 24.6], [0.35, 1.06, 24.7], [2.74, 1.96, 24.33], [3.7, 11.43, 7.1], [1.31, 12.37, 7.26], [2.22, 6.86, 8.05], [4.71, 8.03, 7.95], [1.43, 11.25, 9.57], [3.85, 10.07, 9.45], [4.71, 9.18, 10.33], [2.34, 8.04, 10.39], [3.91, 11.24, 11.91], [1.52, 12.4, 11.92], [2.4, 6.87, 12.77], [0.01, 8.03, 12.78], [1.6, 11.24, 14.3], [4.01, 10.08, 14.31], [0.09, 9.19, 15.17], [2.5, 8.03, 15.18], [4.09, 11.24, 16.7], [1.7, 12.4, 16.71], [2.58, 6.87, 17.56], [0.19, 8.03, 17.57], [1.77, 11.24, 19.1], [4.18, 10.08, 19.11], [0.22, 9.19, 20.02], [2.62, 8.1, 19.88], [4.3, 11.21, 21.53], [1.91, 12.37, 21.59], [2.71, 7.07, 22.27], [0.3, 8.03, 22.47], [2.18, 11.63, 24.15], [4.65, 10.32, 24.48], [0.2, 8.19, 26.21], [2.71, 8.17, 24.65], [3.7, 17.86, 7.1], [1.31, 18.79, 7.26], [2.22, 13.28, 8.05], [4.71, 14.45, 7.95], [1.43, 17.67, 9.57], [3.85, 16.49, 9.45], [4.71, 15.61, 10.33], [2.34, 14.46, 10.39], [3.91, 17.66, 11.91], [1.52, 18.83, 11.92], [2.4, 13.29, 12.77], [0.01, 14.45, 12.78], [1.6, 17.66, 14.3], [4.01, 16.5, 14.31], [0.09, 15.62, 15.17], [2.5, 14.45, 15.18], [4.09, 17.66, 16.7], [1.7, 18.83, 16.71], [2.58, 13.29, 17.56], [0.19, 14.45, 17.57], [1.77, 17.66, 19.1], [4.18, 16.5, 19.11], [0.23, 15.6, 19.99], [2.66, 14.44, 19.88], [4.22, 17.56, 21.53], [1.84, 18.66, 21.57], [2.81, 13.35, 22.29], [0.39, 14.37, 22.26], [1.83, 18.09, 24.28], [0.29, 15.95, 24.55], [0.19, 13.64, 26.14], [2.72, 14.66, 24.46], [1.23, 13.14, 37.34], [3.9, 13.14, 37.33], [2.56, 10.73, 37.7], [0.16, 10.74, 36.31], [2.57, 11.91, 35.08], [2.57, 9.56, 35.08], [0.17, 13.15, 34.93], [0.17, 10.74, 33.8], [1.36, 13.15, 32.55], [3.78, 13.15, 32.55], [2.57, 10.74, 32.55], [0.17, 10.76, 31.29], [2.57, 11.91, 30.01], [2.56, 9.59, 30.01], [0.18, 13.15, 30.09], [0.13, 10.75, 28.81], [1.35, 13.27, 27.66], [3.81, 13.22, 27.65], [2.51, 10.76, 27.4], [0.07, 10.1, 26.21], [1.23, 8.32, 37.34], [3.9, 8.32, 37.33], [2.56, 5.91, 37.7], [0.16, 5.92, 36.31], [2.57, 7.09, 35.08], [2.57, 4.75, 35.08], [0.17, 8.33, 34.93], [0.17, 5.92, 33.8], [1.36, 8.33, 32.55], [3.78, 8.33, 32.55], [2.57, 5.92, 32.55], [0.17, 5.92, 31.31], [2.56, 7.09, 30.05], [2.56, 4.74, 30.05], [0.15, 8.34, 30.15], [0.15, 5.9, 28.91], [1.36, 8.3, 27.8], [3.76, 8.3, 27.78], [2.54, 5.87, 27.48], [0.11, 6.21, 26.29], [1.23, 3.5, 37.34], [3.9, 3.5, 37.33], [2.56, 1.1, 37.7], [0.16, 1.1, 36.31], [2.57, 2.27, 35.08], [2.57, 19.2, 35.08], [0.17, 3.51, 34.93], [0.17, 1.1, 33.8], [1.36, 3.51, 32.55], [3.78, 3.51, 32.55], [2.57, 1.1, 32.55], [0.17, 1.11, 31.33], [2.57, 2.29, 30.08], [2.57, 19.2, 30.08], [0.17, 3.51, 30.15], [0.19, 1.11, 28.93], [1.25, 3.47, 27.69], [3.88, 3.49, 27.69], [2.6, 1.1, 27.57], [0.22, 1.08, 26.41], [1.23, 17.96, 37.34], [3.9, 17.96, 37.33], [2.56, 15.55, 37.7], [0.16, 15.56, 36.31], [2.57, 16.73, 35.08], [2.57, 14.38, 35.08], [0.17, 17.96, 34.93], [0.17, 15.55, 33.8], [1.36, 17.96, 32.55], [3.78, 17.96, 32.55], [2.57, 15.55, 32.55], [0.17, 15.55, 31.32], [2.57, 16.74, 30.08], [2.58, 14.38, 30.04], [0.16, 17.97, 30.15], [0.21, 15.58, 28.9], [1.29, 17.99, 27.73], [3.93, 18.01, 27.64], [2.62, 15.65, 27.55], [0.23, 15.64, 26.28]], "relaxed_positions_A": [[3.7, 5.01, 7.1], [1.31, 5.95, 7.26], [2.22, 0.43, 8.05], [4.71, 1.61, 7.95], [1.43, 4.82, 9.57], [3.85, 3.65, 9.45], [4.71, 2.76, 10.33], [2.34, 1.62, 10.39], [3.91, 4.82, 11.91], [1.52, 5.98, 11.92], [2.4, 0.44, 12.77], [0.01, 1.61, 12.78], [1.6, 4.82, 14.3], [4.01, 3.66, 14.31], [0.09, 2.77, 15.17], [2.5, 1.61, 15.18], [4.09, 4.82, 16.7], [1.7, 5.98, 16.71], [2.58, 0.44, 17.56], [0.19, 1.61, 17.57], [1.77, 4.82, 19.1], [4.18, 3.66, 19.11], [0.23, 2.79, 20.0], [2.67, 1.6, 19.92], [4.31, 5.0, 21.44], [1.88, 6.06, 21.46], [2.78, 0.32, 22.2], [0.36, 1.32, 22.15], [2.34, 5.13, 24.01], [4.79, 6.11, 24.51], [0.34, 0.9, 24.65], [2.74, 1.93, 24.32], [3.7, 11.43, 7.1], [1.31, 12.37, 7.26], [2.22, 6.86, 8.05], [4.71, 8.03, 7.95], [1.43, 11.25, 9.57], [3.85, 10.07, 9.45], [4.71, 9.18, 10.33], [2.34, 8.04, 10.39], [3.91, 11.24, 11.91], [1.52, 12.4, 11.92], [2.4, 6.87, 12.77], [0.01, 8.03, 12.78], [1.6, 11.24, 14.3], [4.01, 10.08, 14.31], [0.09, 9.19, 15.17], [2.5, 8.03, 15.18], [4.09, 11.24, 16.7], [1.7, 12.4, 16.71], [2.58, 6.87, 17.56], [0.19, 8.03, 17.57], [1.77, 11.24, 19.1], [4.18, 10.08, 19.11], [0.24, 9.19, 19.97], [2.64, 8.09, 19.91], [4.32, 11.13, 21.61], [1.92, 12.33, 21.53], [2.72, 7.03, 22.24], [0.3, 7.95, 22.53], [2.22, 11.56, 24.11], [4.67, 10.29, 24.39], [0.15, 8.22, 26.24], [2.69, 8.2, 24.64], [3.7, 17.86, 7.1], [1.31, 18.79, 7.26], [2.22, 13.28, 8.05], [4.71, 14.45, 7.95], [1.43, 17.67, 9.57], [3.85, 16.49, 9.45], [4.71, 15.61, 10.33], [2.34, 14.46, 10.39], [3.91, 17.66, 11.91], [1.52, 18.83, 11.92], [2.4, 13.29, 12.77], [0.01, 14.45, 12.78], [1.6, 17.66, 14.3], [4.01, 16.5, 14.31], [0.09, 15.62, 15.17], [2.5, 14.45, 15.18], [4.09, 17.66, 16.7], [1.7, 18.83, 16.71], [2.58, 13.29, 17.56], [0.19, 14.45, 17.57], [1.77, 17.66, 19.1], [4.18, 16.5, 19.11], [0.23, 15.59, 19.96], [2.66, 14.45, 19.89], [4.26, 17.48, 21.68], [1.88, 18.63, 21.51], [2.84, 13.29, 22.22], [0.41, 14.32, 22.28], [1.91, 18.02, 24.31], [0.31, 15.85, 24.48], [0.15, 13.58, 26.11], [2.75, 14.53, 24.47], [1.22, 13.19, 37.39], [3.89, 13.19, 37.38], [2.55, 10.78, 37.75], [0.16, 10.79, 36.36], [2.56, 11.96, 35.13], [2.56, 9.61, 35.13], [0.16, 13.19, 34.98], [0.16, 10.78, 33.85], [1.35, 13.19, 32.6], [3.78, 13.19, 32.6], [2.56, 10.78, 32.6], [0.16, 10.8, 31.34], [2.56, 11.93, 30.02], [2.55, 9.64, 30.04], [0.16, 13.18, 30.13], [0.12, 10.77, 28.82], [1.32, 13.3, 27.67], [3.79, 13.27, 27.67], [2.51, 10.81, 27.43], [0.07, 10.14, 26.18], [1.22, 8.37, 37.39], [3.89, 8.37, 37.38], [2.55, 5.96, 37.75], [0.16, 5.97, 36.36], [2.56, 7.14, 35.13], [2.56, 4.79, 35.13], [0.16, 8.38, 34.98], [0.16, 5.97, 33.85], [1.35, 8.38, 32.6], [3.78, 8.38, 32.6], [2.56, 5.97, 32.6], [0.16, 5.97, 31.36], [2.55, 7.12, 30.09], [2.56, 4.83, 30.06], [0.15, 8.38, 30.2], [0.14, 5.97, 28.91], [1.33, 8.34, 27.82], [3.76, 8.34, 27.82], [2.53, 5.92, 27.49], [0.11, 6.24, 26.24], [1.22, 3.55, 37.39], [3.89, 3.55, 37.38], [2.55, 1.14, 37.75], [0.16, 1.15, 36.36], [2.56, 2.32, 35.13], [2.56, 19.25, 35.13], [0.16, 3.56, 34.98], [0.16, 1.15, 33.85], [1.35, 3.56, 32.6], [3.78, 3.56, 32.6], [2.56, 1.15, 32.6], [0.16, 1.15, 31.35], [2.56, 2.32, 30.1], [2.57, 19.26, 30.11], [0.16, 3.57, 30.18], [0.19, 1.16, 28.96], [1.24, 3.53, 27.7], [3.88, 3.55, 27.71], [2.6, 1.16, 27.58], [0.21, 0.95, 26.37], [1.22, 18.0, 37.39], [3.89, 18.01, 37.38], [2.55, 15.6, 37.75], [0.16, 15.6, 36.36], [2.56, 16.78, 35.13], [2.56, 14.43, 35.13], [0.16, 18.01, 34.98], [0.16, 15.6, 33.85], [1.35, 18.01, 32.6], [3.78, 18.01, 32.6], [2.56, 15.6, 32.6], [0.16, 15.59, 31.35], [2.57, 16.75, 30.09], [2.56, 14.44, 30.06], [0.17, 18.0, 30.19], [0.18, 15.61, 28.91], [1.29, 18.06, 27.75], [3.91, 18.06, 27.71], [2.59, 15.7, 27.53], [0.22, 15.53, 26.24]], "largest_force_eV_per_A": 0.07}, "notes_on_the_results": {"warnings": ["The slab of KO carries a field, by which its levels are put 0.15 eV lower at the interface than in its middle. The values are less sure for that.", "The joined cell has rearranged, moving an atom of O in KO by 2.6 Å, and another search could end elsewhere.", "The crystals have begun to react or mix, and the values include that. These atoms have lost at least half of their shortest bonds to their own crystal, and are bonded to the other: 6 O of KO (from O to V)."]}, "run_times": ["structure search with the learned potential PET-MAD and D3 (176 atoms): 592 s on 16 vCPUs (AMD EPYC).", "r²SCAN+rVV10 potentials and edges of a bulk crystal in our DFT code (8 atoms): 4 s on 16 vCPUs (AMD EPYC).", "HSE06 band edges of a bulk crystal in our DFT code (8 atoms): 7 s on 16 vCPUs (AMD EPYC).", "r²SCAN+rVV10 relaxation of a slab in our DFT code (176 atoms): 6,100 s on 16 vCPUs (Intel Xeon).", "r²SCAN+rVV10 single point of a slab in our DFT code, 2 runs (176 atoms): 244 to 703 s each on 60 vCPUs (AMD EPYC, Intel Xeon).", "r²SCAN+rVV10 relaxation of a slab in our DFT code, 5 runs (80 to 176 atoms): 155 to 1,769 s each on 16 vCPUs (Intel Xeon).", "r²SCAN+rVV10 single point of a slab in our DFT code, 3 runs (80 to 96 atoms): 121 to 218 s each on 16 vCPUs (Intel Xeon)."]}